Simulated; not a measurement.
{"film": "amorphous In–Ga–Zn oxide (In:Ga:Zn = 1:3:2)", "defect": "an oxygen vacancy", "series": "Oxygen vacancies in amorphous In–Ga–Zn oxide (In:Ga:Zn = 1:3:2), from site to site", "method": "Plane-wave PAW DFT in our DFT code, at the one k-point (¼, ¼, ¼) and at the film's own fixed lattice. r²SCAN found the structures, with the middle of a smooth cutoff at 330 eV in the searches and then at 540 eV. HSE06, DD-PBE0 and HISS are single points at those structures, at 510 eV. DD-PBE0 has 1/ε∞ = 0.294 of exact exchange, by the film's calculated ε∞, and HISS is a double range-separated hybrid. An even number of electrons was relaxed without spin, and then tested for a lower magnetic state in r²SCAN, but in the hybrids only at saddles with a narrow gap. \"HSE06, relaxed\" is no single point, but has each structure converged again in HSE06. At each charge DFT relaxed starting structures about the site, and for a full shell that stayed there a learned potential proposed more. The lowest form at the site was taken, which needn't be the lowest in the cell. Where hops were searched, it then settled, step by step, into any lower minimum that it reaches with its electrons kept, either over less than 0.2 eV or, if that minimum is no hop away, by a way no higher than its lowest hop. Values are for the settled form unless they say otherwise. A vacancy lies at that O site of the perfect film which is left over when all O are matched to those by the least movement, so it can move while trapped electrons stay on some of the same metals. An ionised one often settles at another site, and its main level then includes that move. Annealing, which wasn't done, would let an ionised one find lower sites and the glass close up further about it, and so raise its levels. A hop moves an O or H by over 1.5 Å to another site, or changes what an H is bonded to. It keeps any trapped electrons at every minimum and saddle on its way, and in r²SCAN has a barrier back of at least 0.15 eV. Its barrier is r²SCAN's highest saddle over the start, with no zero-point energy or correction for images. Where it has several, those within 0.1 eV of that one were tested too, and some lower ones, as where its prefactor is large. Its rate adds the waiting time over any of them that lengthens the wait by a quarter or more in some method. An untested one may still be the slowest. A rate is along that one way, and counts no time in any minimum but the start. A hop's end may fall further. A single hop may be undone, so these aren't the activation energies of diffusion. Climbing-image nudged elastic bands (NEBs) ran towards the likeliest neighbouring minima. A saddle was sought at each hump, and any that converged was relaxed down both sides, until saddles, or NEBs with no hump, joined the two ends, or a few rounds had run. The lowest hops found are given, with each sort of end in turn. Rates are from harmonic transition-state theory with quantum modes and no thermal expansion, times Skodje and Truhlar's tunnelling factor for a parabolic barrier. A prefactor is one saddle's rate divided by exp(−barrier/kT), so it includes the zero-point energy, which the barrier leaves out. Every method's rate has r²SCAN's prefactor, in which any other mode within 15 cm⁻¹ of zero counts as 15. The modes are the whole cell's, at the lower cutoff. Structures and charges are r²SCAN's. In, Ga and Zn count as bonded to O within 2.65, 2.35 and 2.5 Å, and to H within 2.45, 2.2 and 2.25. A bond to O is broken or made if it passes that by 0.15 Å on both sides. Coordinates are in Å from the O, the vacant site, the H or the middle of two H.", "film's_making": "The film is modelled by 8 cubic, periodic and stoichiometric cells of 168 atoms, with no surface and no hydrogen of their own. A learned potential cooled each from a melt, at 10 K/ps from 1,900 to 700 K, at no pressure. r²SCAN relaxed the cells to zero pressure, though a cube keeps a shear stress of about 1 GPa, and aged them: it put a vacancy (neutral, and +2) or a proton at each O, or a hydride beside each metal atom, relaxed, undid that and relaxed again, and kept any form that was over 0.04 eV lower with no O–O or metal–metal bond. A wider search can still find lower ones. A sputtered or ALD film isn't made so, and its structure may differ.", "known_errors": "At 34 sites r²SCAN's search was repeated with twice the effort and another seed. Of their 50 lowest barriers, 37 stayed within 0.05 eV. The rest moved by a median of 24%, and three several-fold, mostly as the defect began in another form. At the full cutoff and with opposite finite differences, 12 hops' r²SCAN prefactors moved by 0.08 of a decade (root mean square; 20%), but the harmonic approximation itself wasn't tested. Converged again in cells eight times as large, in r²SCAN at the lower cutoff, 61 barriers moved by 0.10 eV (root mean square; 12% of their mean), and most where the defect rearranges the film widely. Nine more had saddles whose filled level lay over r²SCAN's conduction edge or within 0.3 eV of it, and at least four of those ionised. Even with their electrons kept at the defect, the nine fell by 25% on average (17% in HSE06 at those structures), and two by over 75%. At the same structures, 31 r²SCAN barriers differed in VASP by 0.05 eV (root mean square; 6%). Against the RPA at the same structures, 36 barriers of defects with H were on average 12% lower in r²SCAN, and 7 to 8% in HSE06 and DD-PBE0, while HISS's scattered by 12%. For 24 of bare vacancies, the root mean square difference was 5% in HSE06 and DD-PBE0, 10% in r²SCAN and 14% in HISS. ", "lab_check": "We found no measured barrier or rate that is known to be this defect's, so these values are unchecked. Models of films' anneals and transistors' drift that were built on like calculations have missed their tests against measurements.", "cell": {"atoms": "In12 Ga36 Zn24 O96", "side_Å": 12.81, "film's_density_g/cm³": 5.48}, "site": "cell 2, site 85 (GaZn3), an O that was chosen at random, apart from its cell's others", "charges": [{"charge": "+2", "start": {"vacant_O_site_in_the_perfect_film,_which_isn't_the_chosen_one": {"its_metals_(and_how_many_O_each_has)": "Ga at 1.90 Å (5 O), In at 2.09 Å (5 O), In at 2.22 Å (6 O)", "Bader_charge_e": -1.29, "electron's_potential_energy_over_the_mean_at_O_eV": 0.6}}, "search": "26 relaxations at neighbouring places, 58 NEBs and 73 saddles, after pooling with another search in this cell", "hops": [{"hop": "the vacancy moves", "saddles_on_the_way": 3, "at_the_highest": "a rearrangement on the way", "film's_change": {"furthest_move": "O by 2.25 Å", "move_over_0.5_Å": "4 O, 2 Zn and 1 In", "bonds_broken": "1 In–O, 2 Ga–O and 3 Zn–O", "bonds_made": "2 Ga–O and 4 Zn–O"}, "saddle": {"its_unstable_mode_moves_most": "O", "moving_O's_metals": "Ga at 1.97 Å (5 O), In at 2.06 Å (5 O), In at 2.14 Å (5 O), Zn at 2.29 Å (5 O)", "atoms_within_3.5_Å_of_the_moving_O_xyz": "O 0.00 0.00 0.00; Ga 1.44 0.60 1.20; In -1.29 1.01 -1.25; In 0.35 -2.04 0.55; Zn -1.45 0.41 1.72; O 0.47 -0.73 2.26; O -2.76 0.07 0.07; O 0.30 2.10 -1.86; O 2.64 1.09 -0.14; O 1.95 -2.35 -0.78; O 1.15 2.15 2.20; Zn 2.19 1.50 -1.94; O -1.56 -2.98 0.07; Zn -2.93 -1.72 0.71", "imaginary_wavenumber_cm⁻¹": 106}, "end": {"metals_about_the_emptied_site": "InGaZn"}, "end_over_the_start_eV": {"r²SCAN": -0.47, "HSE06": -0.61, "DD-PBE0": -0.64, "HISS": -0.68, "HSE06, relaxed": -0.61}, "barrier_eV": {"r²SCAN": 0.51, "HSE06": 0.44, "DD-PBE0": 0.42, "HISS": 0.39, "HSE06, relaxed": 0.44}, "barrier's_range_across_methods": {"eV": 0.12, "percent_of_their_mean": 28}, "zero-point_change_eV": 0.02, "other_saddles_that_slow_it": [{"over_r²SCAN's_highest_eV": {"r²SCAN": -0.08, "HSE06": -0.02, "DD-PBE0": 0.0, "HISS": 0.03}, "imaginary_wavenumber_cm⁻¹": 99, "zero-point_change_eV": 0.01, "prefactor_THz": {"100 °C": 1.1, "250 °C": 1.2, "400 °C": 1.2}}], "rates": {"100 °C": {"prefactor_THz": 1.0, "log10_of_the_rate_per_second": {"r²SCAN": 5.0, "HSE06": 5.9, "DD-PBE0": 6.1, "HISS": 6.2, "HSE06, relaxed": 5.9}, "range_in_decades": 1.2}, "250 °C": {"prefactor_THz": 1.2, "log10_of_the_rate_per_second": {"r²SCAN": 7.1, "HSE06": 7.6, "DD-PBE0": 7.8, "HISS": 7.8, "HSE06, relaxed": 7.6}, "range_in_decades": 0.8}, "400 °C": {"prefactor_THz": 1.3, "log10_of_the_rate_per_second": {"r²SCAN": 8.2, "HSE06": 8.6, "DD-PBE0": 8.7, "HISS": 8.7, "HSE06, relaxed": 8.6}, "range_in_decades": 0.6}}, "notes": ["Its rates count the other saddle given too, while the barrier and the prefactor beside them are those of r²SCAN's highest alone. A height over it is from single points at both saddles, as the search left them, with spin tested only at a narrow gap. Relaxed HSE06 takes HSE06's."]}, {"hop": "the vacancy moves", "saddles_on_the_way": 6, "at_the_highest": "a rearrangement on the way", "film's_change": {"furthest_move": "O by 2.64 Å", "move_over_0.5_Å": "8 O, 3 Zn, 2 In and 1 Ga", "bonds_broken": "3 In–O, 4 Ga–O and 5 Zn–O", "bonds_made": "4 In–O, 3 Ga–O and 6 Zn–O"}, "saddle": {"its_unstable_mode_moves_most": "O", "moving_O's_metals": "Zn at 1.99 Å (5 O), Zn at 2.01 Å (5 O), Zn at 2.14 Å (4 O), Ga at 2.25 Å (6 O)", "atoms_within_3.5_Å_of_the_moving_O_xyz": "O 0.00 0.00 0.00; Zn 1.96 0.35 0.12; Zn -1.56 0.13 -1.26; Zn -1.13 -0.32 1.79; Ga 0.24 -2.24 0.06; Ga -0.25 2.26 0.62; O 2.00 -1.56 1.01; O 1.38 2.36 -0.40; O -1.82 2.15 -0.47; O -1.40 1.52 2.02; O -0.46 -2.08 1.96; O -1.51 -2.39 -0.71; O -2.90 -0.26 0.40; Ga 1.42 -0.65 -2.59; O 1.34 -2.30 -1.48; O -0.61 -0.75 -2.91; O 3.07 -0.35 -1.47; Ga 1.27 -1.81 2.70", "imaginary_wavenumber_cm⁻¹": 131}, "end": {"metals_about_the_emptied_site": "Ga2Zn2"}, "end_over_the_start_eV": {"r²SCAN": 1.05, "HSE06": 1.12, "DD-PBE0": 1.19, "HISS": 1.36, "HSE06, relaxed": 1.13}, "barrier_eV": {"r²SCAN": 1.22, "HSE06": 1.41, "DD-PBE0": 1.53, "HISS": 1.86, "HSE06, relaxed": 1.42}, "barrier's_range_across_methods": {"eV": 0.64, "percent_of_their_mean": 43}, "zero-point_change_eV": -0.12, "other_saddles_that_slow_it": [{"over_r²SCAN's_highest_eV": {"r²SCAN": -0.01, "HSE06": -0.08, "DD-PBE0": -0.12, "HISS": -0.25}, "imaginary_wavenumber_cm⁻¹": 94, "zero-point_change_eV": -0.06, "prefactor_THz": {"100 °C": 28.0, "250 °C": 22.0, "400 °C": 20.0}}, {"over_r²SCAN's_highest_eV": {"r²SCAN": -0.05, "HSE06": -0.07, "DD-PBE0": -0.08, "HISS": -0.12}, "imaginary_wavenumber_cm⁻¹": 83, "zero-point_change_eV": -0.1, "prefactor_THz": {"100 °C": 250.0, "250 °C": 160.0, "400 °C": 140.0}}], "rates": {"100 °C": {"prefactor_THz": 260.0, "log10_of_the_rate_per_second": {"r²SCAN": -3.0, "HSE06": -4.9, "DD-PBE0": -6.4, "HISS": -10.8, "HSE06, relaxed": -5.1}, "range_in_decades": 7.8}, "250 °C": {"prefactor_THz": 150.0, "log10_of_the_rate_per_second": {"r²SCAN": 1.6, "HSE06": 0.3, "DD-PBE0": -0.8, "HISS": -3.8, "HSE06, relaxed": 0.1}, "range_in_decades": 5.4}, "400 °C": {"prefactor_THz": 120.0, "log10_of_the_rate_per_second": {"r²SCAN": 4.1, "HSE06": 3.1, "DD-PBE0": 2.3, "HISS": 0.1, "HSE06, relaxed": 3.0}, "range_in_decades": 4.1}}, "notes": ["Its rates count the other saddles given too, while the barrier and the prefactor beside them are those of r²SCAN's highest alone. A height over it is from single points at both saddles, as the search left them, with spin tested only at a narrow gap. Relaxed HSE06 takes HSE06's."]}, {"hop": "the vacancy moves", "saddles_on_the_way": 5, "at_the_highest": "a rearrangement on the way", "film's_change": {"furthest_move": "O by 2.44 Å", "move_over_0.5_Å": "7 O, 2 Zn, 2 In and 1 Ga", "bonds_broken": "4 In–O, 2 Ga–O and 5 Zn–O", "bonds_made": "4 In–O, 4 Ga–O and 5 Zn–O"}, "saddle": {"its_unstable_mode_moves_most": "O", "moving_O's_metals": "Zn at 1.89 Å (4 O), Ga at 1.91 Å (5 O), Zn at 1.92 Å (4 O)", "atoms_within_3.5_Å_of_the_moving_O_xyz": "O 0.00 0.00 0.00; Zn 0.39 -1.28 -1.34; Ga -1.53 0.84 -0.78; Zn 0.28 -0.01 1.90; O -0.28 1.16 -2.20; In 1.73 1.41 -1.66; O 1.26 -2.54 0.01; O -2.73 0.19 0.71; O 1.28 2.66 0.03; O -0.45 1.69 2.46; O -1.80 2.49 0.11; O -0.53 -1.79 2.45; O -1.24 -1.86 -2.29; O 1.99 -0.79 2.45; Ga -0.07 -3.06 1.21; Zn -2.79 -1.73 0.79; Ga -2.27 1.66 1.94", "imaginary_wavenumber_cm⁻¹": 78}, "end": {"metals_about_the_emptied_site": "InZn3"}, "end_over_the_start_eV": {"r²SCAN": 0.86, "HSE06": 0.91, "DD-PBE0": 0.97, "HISS": 1.15, "HSE06, relaxed": 0.89}, "barrier_eV": {"r²SCAN": 1.35, "HSE06": 1.37, "DD-PBE0": 1.42, "HISS": 1.55, "HSE06, relaxed": 1.37}, "barrier's_range_across_methods": {"eV": 0.2, "percent_of_their_mean": 14}, "zero-point_change_eV": -0.02, "other_saddles_that_slow_it": [{"over_r²SCAN's_highest_eV": {"r²SCAN": -0.05, "HSE06": -0.08, "DD-PBE0": -0.1, "HISS": -0.13}, "imaginary_wavenumber_cm⁻¹": 115, "zero-point_change_eV": -0.02, "prefactor_THz": {"100 °C": 10.0, "250 °C": 10.0, "400 °C": 10.0}}], "rates": {"100 °C": {"prefactor_THz": 8.2, "log10_of_the_rate_per_second": {"r²SCAN": -5.4, "HSE06": -5.6, "DD-PBE0": -6.3, "HISS": -8.0, "HSE06, relaxed": -5.7}, "range_in_decades": 2.6}, "250 °C": {"prefactor_THz": 7.8, "log10_of_the_rate_per_second": {"r²SCAN": -0.2, "HSE06": -0.4, "DD-PBE0": -0.9, "HISS": -2.1, "HSE06, relaxed": -0.4}, "range_in_decades": 1.8}, "400 °C": {"prefactor_THz": 7.6, "log10_of_the_rate_per_second": {"r²SCAN": 2.6, "HSE06": 2.5, "DD-PBE0": 2.2, "HISS": 1.2, "HSE06, relaxed": 2.5}, "range_in_decades": 1.4}}, "notes": ["Its rates count the other saddle given too, while the barrier and the prefactor beside them are those of r²SCAN's highest alone. A height over it is from single points at both saddles, as the search left them, with spin tested only at a narrow gap. Relaxed HSE06 takes HSE06's."]}]}, {"charge": "0", "start": {"vacant_O_site_in_the_perfect_film": {"its_metals_(and_how_many_O_each_has)": "Ga at 1.82 Å (4 O), Zn at 1.99 Å (5 O), Zn at 2.00 Å (5 O), Zn at 2.02 Å (6 O)", "Bader_charge_e": -1.3, "electron's_potential_energy_over_the_mean_at_O_eV": 0.39}, "trapped_electrons": {"of_the_highest_filled_level": "Ga with 3 O has 18% (and gains 0.70 e), Zn with 3 O has 16% (and gains 0.41 e), Zn with 5 O has 5% (and gains 0.09 e)", "closest_of_those_metals": "Ga–Zn at 2.44 Å, against 3.18 in the perfect film"}}, "search": "14 relaxations at neighbouring places, 11 NEBs and 13 saddles", "ionising": "It can give electrons to the conduction band. In r²SCAN the lowest such way found has its top 0.32 eV over the start. That is only an upper bound, and has no rate, since the band lies well over its true edge at this k-point.", "hops": "None with a converged saddle and its electrons trapped all the way was found within about 3.5 eV, which doesn't show that there is none."}], "note_on_the_runs": "A run of rough relaxations has up to four, with the time of all and the steps of the longest.", "run_times": ["rough r²SCAN relaxations of a search, in our DFT code, 11 runs (167 atoms): 77 to 335 s each on 8 vCPUs (AMD EPYC).", "rough r²SCAN bands, with their saddles and descents, in our DFT code, 69 runs (167 atoms): 98 to 1,320 s each on 8 vCPUs (AMD EPYC, AMD EPYC 9755, Intel Xeon).", "a rough r²SCAN saddle and its descents, in our DFT code, 5 runs (167 atoms): 349 to 429 s each on 4 vCPUs (AMD EPYC, AMD EPYC 9755).", "rough r²SCAN relaxations of a search, in our DFT code, 3 runs (167 atoms): 819 to 970 s each on 4 vCPUs (AMD EPYC 9755, Intel Xeon).", "r²SCAN saddle search and single point, in our DFT code, 4 runs (167 atoms): 316 to 574 s each on 8 vCPUs (AMD EPYC, AMD EPYC 9755, Intel Xeon).", "single points in HSE06, DD-PBE0, HISS, with the search for lower states, in our DFT code, 5 runs (167 atoms): 37 to 38 s each on one H100.", "HSE06 saddle search and single point, in our DFT code, 3 runs (167 atoms): 27 to 37 s each on one H100.", "r²SCAN relaxation and single point, in our DFT code, 3 runs (167 atoms): 235 to 261 s each on 8 vCPUs (AMD EPYC, AMD EPYC 9755, Intel Xeon).", "HSE06 relaxation and single point, in our DFT code, 2 runs (167 atoms): 21 to 24 s each on one H100.", "the whole cell's rough r²SCAN force constants, by finite differences, in our DFT code, 10 runs (167 atoms): 166 to 267 s each on one H100.", "single points in HSE06, DD-PBE0, HISS, with the search for lower states, in our DFT code (167 atoms): 36 s on one H200.", "HSE06 relaxation and single point, in our DFT code (167 atoms): 19 s on one H200.", "single points in r²SCAN, HSE06, DD-PBE0, HISS, with the search for lower states, in our DFT code, 9 runs (167 atoms): 43 to 66 s each on one H100."]}